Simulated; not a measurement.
{"formula": "Gd6BiO12", "space_group": "R-3", "property": "orbital make-up of the electronic states", "method": {"name": "r²SCAN, with Löwdin's projections of the states", "program": "our DFT code", "known_error": "In our tests on 61 crystals, our DFT code and VASP agreed within 0.05 eV on a centre and 1 point on a share nine times in ten, but another choice of orbitals often changes a share by 10 to 60% of itself, and typically moves a centre by 0.1 eV, or by 0.3 for an early metal's d and 0.7 for a metal's p."}, "notes": ["Our DFT code projects the states on free atoms' orbitals, made orthogonal by Löwdin's method, and our own script averages over energy, so counts and shares are approximate.", "A shell's centre is the mean energy of the middle 80% of its filled states, over all its element's atoms, and its marks are the means around their 10% and 90% points. Its count includes its share of the bonds, so a formally empty shell has one too.", "What a shell has below the lowest energy that is counted, as in the 2s bands of N, O and F, is left out, so its count can be short.", "r²SCAN puts Gd's filled 4f states about 3 eV too high, and its empty ones too low.", "Energies are from the Fermi level, and states are counted down to −12 eV, or −17 for Bi 6s. A shell may have gaps between its marks, so its centre is a mean and needn't be a level. Weight in a distant band can pull a mark far out, and the centre too.", "Densities of states are of both spins, and are converged to about 5%, except beside narrow peaks and in dips. Those at the Fermi level are averaged over about 0.1 eV, so beside a steep edge they take in its tail.", "The rest of the states lies in shells that aren't named, such as most elements' outer s, or in no orbital, as between the atoms. Most metals' empty p shells aren't projected on, so their neighbours' counts and shares take in part of that weight.", "The d shell of Gd is wide enough to take in part of the neighbours' states, so its weight in the filled states and at the Fermi level can be too high.", "These states are calculated without spin–orbit coupling, which would split Bi 6p and Gd 4f.", "The remaining notes are on the crystal's structure and ground state.", "Without a U, r²SCAN can turn an insulating oxide or halide with moments into a metal.", "r²SCAN can choose the wrong magnetic order in a metal."], "structure": {"cell": {"a": 10.024, "c": 9.479}, "sites": [["Gd", "18f", 0.0464, 0.2571, 0.649], ["Bi", "3a", 0, 0, 0], ["O", "18f", 0.0348, 0.2225, 0.3997], ["O", "18f", 0.0418, 0.2, 0.8891]], "relaxed_in": "r²SCAN", "starting_structure": "a guess, made by putting other elements into another crystal's structure, and relaxing or resizing it with learned potentials"}, "values": {"filled_shells": {"Gd 5d": {"electrons_per_atom": 1.2, "centre_eV": -2.45, "lower_mark_eV": -3.7, "upper_mark_eV": -1.2}, "Gd 4f": {"electrons_per_atom": 7.0, "centre_eV": -2.32, "lower_mark_eV": -2.7, "upper_mark_eV": -1.6}, "Bi 6s": {"electrons_per_atom": 1.0, "centre_eV": -8.63, "lower_mark_eV": -8.7, "upper_mark_eV": -7.8}, "Bi 6p": {"electrons_per_atom": 1.1, "centre_eV": -4.1, "lower_mark_eV": -4.4, "upper_mark_eV": -2.7}, "O 2p": {"electrons_per_atom": 4.9, "centre_eV": -1.93, "lower_mark_eV": -3.6, "upper_mark_eV": -0.7}}, "states_at_the_fermi_level_per_eV_per_atom": 0.35, "mean_states_per_eV_per_atom_in_ranges_from_the_fermi_level": {"−1.5 to 0 eV": 0.98, "−0.3 to 0 eV": 0.24, "0 to 0.3 eV": 0.18, "0 to 1.5 eV": 0.036}, "shares_at_the_fermi_level_percent": {"O 2p": 82, "Gd 4f": 13, "Gd 5d": 3, "the rest": 3}, "states_at_the_fermi_level_per_eV_per_atom_of_its_element": {"Gd 5d": 0.031, "Gd 4f": 0.14, "Bi 6s": 0.001, "Bi 6p": 0.005, "O 2p": 0.46}}, "ground_state": {"method": "r²SCAN", "program": "our DFT code", "energy_above_hull_meV_per_atom": 4, "magnetic_order": "ferromagnetic"}, "notes_on_the_results": {"notes": ["Within 1.5 eV of the Fermi level the density of states, per eV and atom and averaged over about 0.1 eV, is highest (1.45) at −1.20 eV. Within 1.5 eV of the Fermi level it is lowest (0.000) at +1.20 eV.", "The remaining notes are on the crystal's structure and ground state.", "The ground state's Fermi level lies about 0.1 eV below a gap of about 2.1 eV, with 1 hole between them for every 19 atoms."]}, "run_times": {"this_property": ["Our DFT code, r²SCAN single point with density of states (19 atoms, 6×6×6 k-mesh, 10×10×10 k-mesh for the density of states, spin-polarised): 54 s on 16 vCPUs (AMD EPYC)."]}}